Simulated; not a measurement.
{"reaction": "WF6 + BCl3 → WClF5 + BCl2F", "what": "Exchange of ligands in the gas: F on W changes places with Cl on the B of BCl3.", "about": "One reaction of two uncharged molecules in the gas. The first is a precursor for atomic layer or chemical vapour deposition, a fragment of one or the product of its earlier exchanges, and the other a co-reactant, etchant, by-product or radical that it may meet. Such reactions run where doses overlap, and are only analogues of those on a surface. The reaction was listed by rule, so the same pair may react faster in another way, and its molecules may never have been made. Each is taken as a monomer, though some, such as BH3 and many of Al's, dimerise. Formulas show which atoms are joined, and no multiple bonds.", "method": {"program": "PySCF 2.15.1, in Gaussian basis sets with density fitting. Elements beyond Kr have scalar-relativistic core potentials, and lighter ones no relativity.", "search": "The learned potential OrbMol-v2 searched each molecule's shapes, conformers and spins. It sought the path from random guesses with the bonds half made, and by drawing the free molecules together, and followed each saddle down on both sides. Isomers of one complex are taken to interconvert freely.", "structures": "The lowest few forms of each molecule and the lowest path's saddles were relaxed in ωB97X-D3(BJ), in def2-TZVP with def2-SVP on C and H. So were that path's intermediates, and the reactants' complex and the deepest one where the potential binds them by over 34 kJ/mol, in one whole spin. That functional also gave the harmonic vibrations (by finite differences), the dipoles, the Mayer bond orders and the Hirshfeld charges, whose free atoms are spherical, spin-restricted Hartree–Fock ones.", "energies": "Single points on those structures in def2-TZVPD, with no counterpoise correction. ωB97M-V is the main method, and each molecule has the spin that is lowest in it. Open shells are unrestricted, and so is a singlet saddle, pair's complex or molecule with a partly filled d shell, where ωB97X-D3(BJ) finds that lower. Those states were tested for stability only in that functional, from which the others start. The d⁰ molecules of Cr, Ru and Os were tested too, unless a doubt says otherwise, but are taken as open shells only where all four functionals prefer that by 8 kJ/mol or more, since exact exchange favours it. Other singlet molecules are restricted and untested. r²SCAN has no exact exchange, and usually puts barriers too low. Spin–orbit coupling is left out, but for the levels of free O, OH and halogen atoms, which are from separate first-order PBE0 runs in our DFT code.", "CCSD(T)": "On restricted Hartree–Fock orbitals with a frozen core, in def2-TZVPP, plus MP2's change on going to def2-QZVPP. It isn't extrapolated to a complete basis. Transition metals' outer s and p shells, and the d shells of Ga to Br and In to I, are correlated in these valence bases with no counterpoise correction, which overbinds their saddles and complexes (by up to 26 kJ/mol, or 39%, in a few tests in MP2).", "thermal_terms": "Ideal gases at 1 bar, of rigid rotors with unscaled harmonic vibrations, each in one conformer. The entropy of modes under about 100 cm⁻¹ is damped by Grimme's formula. All the methods share these terms.", "rates": "Transition-state theory from the free reactants over each saddle, with Eckart's tunnelling. That is in series with their meeting, as hard spheres 5 Å across, and with the products' parting, by detailed balance with such a meeting (or for a single product, with its falling apart at kT/h). They're forward rates, in the limit of high pressure, with any complex in a steady state. An error of 10 kJ/mol changes one eightfold at 300 °C. The shared entropies' error can be tenfold too, and isn't in the spread."}, "known_errors": ["Against measurements on small molecules, ωB97M-V missed three of our five marks. Its reaction enthalpies are off by 7 kJ/mol on average (8%) in 27 cases with no transition metal, which passed, and by 20 (24%) in 14 with one, which missed. Its 16 rates of abstraction are off threefold on average, which passed. Its 12 other rates are off twentyfold, and their changes between like cases by 106%, which missed. The worst are its only two of transition metals: Ti(NMe2)4 with NH3 is ten million times too slow, for no known reason, and Fe(CO)4 with H2, which changes spin, 20,000 times too fast. Its 20 activation energies are off by 7 kJ/mol (42%), which missed. In that order CCSD(T), which lacks that Ti case, is off by 6%, 16%, elevenfold, eightfold and 21%. Four more cases have no calculated rate. Nearly all the rates are of silanes and germanes, and none is of Mo, W, Ru, Rh or Ir, nor of an exchange between centres, a silylation, an addition to an oxo or a transfer of O.", "In 47 random cases with a rate, most of them small, a separate search from other random starts gave one over ten times higher in 1 (2%), by 300,000 times, and over ten times lower in 2.", "DFT refines only the potential's lowest saddle for a stage, unless that fails. "], "molecules": {"WF6": {"spin": "singlet", "reacting_bonds": ["W–F 1.84 Å, order 1.09"], "charges_e": ["W +0.99"], "dipole_D": 0.0, "symmetry_number": 24}, "BCl3": {"spin": "singlet", "reacting_bonds": ["B–Cl 1.74 Å, order 1.33"], "charges_e": ["B +0.16"], "dipole_D": 0.0, "symmetry_number": 6}, "WClF5": {"spin": "singlet", "reacting_bonds": ["W–Cl 2.26 Å, order 1.21"], "charges_e": ["W +0.91"], "dipole_D": 0.76, "symmetry_number": 4}, "BCl2F": {"spin": "singlet", "reacting_bonds": ["B–F 1.32 Å, order 1.27"], "charges_e": ["B +0.25"], "dipole_D": 0.28, "symmetry_number": 2}}, "reaction_enthalpy_at_298_K_kJ_mol": {"ωB97M-V": -18.9, "PW6B95-D3(BJ)": -26.7, "PBE0-D3(BJ)": -22.8, "r²SCAN-D4": -22.7, "CCSD(T)": -22.7, "range": "7.8 kJ/mol, 34% of their mean size", "signs": "agree"}, "of_which_zero_point_kJ_mol": 1.1, "reaction_entropy_at_298_K_J_mol_K": 23.2, "ωB97M-V_reaction_free_energy_at_1_bar_kJ_mol": {"100 °C": -27.5, "200 °C": -29.7, "300 °C": -31.9, "400 °C": -34.0}, "paths": [{"whole_spin": "singlet", "tries": 192, "path": "The lowest found. A lower one may exist.", "stages": [{"saddle_between": "the reactants' complex and an intermediate with both the old and the new bonds, by descents in DFT", "imaginary_mode_cm-1": "229i", "enthalpy_over_the_free_reactants_at_298_K_kJ_mol": {"ωB97M-V": 76.1, "PW6B95-D3(BJ)": 77.3, "PBE0-D3(BJ)": 81.8, "r²SCAN-D4": 74.7, "CCSD(T)": 77.9, "range": "7.1 kJ/mol, 9% of their mean size", "signs": "agree"}, "of_which_zero_point_kJ_mol": 1.8, "entropy_at_298_K_J_mol_K": -143.7, "parting": ["W–F 1.95 Å, order 0.72", "B–Cl 1.82 Å, order 1.04"], "forming": ["W–Cl 2.89 Å, order 0.31", "B–F 1.92 Å, order 0.30"], "charge_on_the_first_reactants_atoms_e": 0.03, "structure_Å": "W 0.00 0.00 0.00; F 1.62 -0.70 -0.46; F 0.30 1.31 1.25; F 0.07 -0.93 1.59; F -1.76 0.46 -0.15; F 0.49 1.42 -1.07; F -0.71 -1.76 -0.46; Cl -2.82 -2.37 -2.25; B -1.09 -2.16 -2.30; Cl -0.02 -3.52 -2.57; Cl -0.47 -0.53 -2.80"}, {"saddle_between": "an intermediate with both the old and the new bonds and the products' complex, by descents in DFT", "imaginary_mode_cm-1": "147i", "enthalpy_over_the_free_reactants_at_298_K_kJ_mol": {"ωB97M-V": 59.2, "PW6B95-D3(BJ)": 56.8, "PBE0-D3(BJ)": 62.6, "r²SCAN-D4": 55.7, "CCSD(T)": 60.6, "range": "6.9 kJ/mol, 12% of their mean size", "signs": "agree"}, "of_which_zero_point_kJ_mol": 4.0, "entropy_at_298_K_J_mol_K": -157.5, "parting": ["W–F 2.36 Å, order 0.22", "B–Cl 2.24 Å, order 0.48"], "forming": ["W–Cl 2.43 Å, order 0.80", "B–F 1.41 Å, order 0.88"], "charge_on_the_first_reactants_atoms_e": 0.06, "structure_Å": "W 0.00 0.00 0.00; F -1.40 1.16 -0.20; F 0.43 -1.09 -1.42; F 1.13 -1.02 1.00; F -0.98 0.00 2.14; F 0.89 1.13 -1.15; F -1.34 -1.25 0.11; Cl 0.92 1.71 1.47; B -0.44 0.92 3.07; Cl -1.49 2.26 3.47; Cl 0.63 0.21 4.27"}], "lowest_complexes_found": [{"what": "an intermediate with both the old and the new bonds", "enthalpy_over_the_free_reactants_at_298_K_kJ_mol": {"ωB97M-V": 57.3, "PW6B95-D3(BJ)": 56.5, "PBE0-D3(BJ)": 60.7, "r²SCAN-D4": 55.5, "range": "5.2 kJ/mol, 9% of their mean size", "signs": "agree"}, "entropy_at_298_K_J_mol_K": -150.6, "parting": ["W–F 2.19 Å, order 0.37", "B–Cl 1.97 Å, order 0.76"], "forming": ["W–Cl 2.53 Å, order 0.64", "B–F 1.48 Å, order 0.74"], "charge_on_the_first_reactants_atoms_e": 0.1}]}], "rates": {"°C": [100, 200, 300, 400], "log10_rate_constant_cm3_per_molecule_and_s": {"ωB97M-V": [-24.7, -22.4, -20.9, -19.8], "PW6B95-D3(BJ)": [-24.9, -22.5, -21.0, -19.9], "PBE0-D3(BJ)": [-25.5, -23.0, -21.4, -20.2], "r²SCAN-D4": [-24.5, -22.2, -20.7, -19.7], "CCSD(T)": [-24.9, -22.6, -21.0, -19.9], "range": [1.0, 0.8, 0.7, 0.5]}, "ωB97M-V_log10_chance_per_collision": [-15.1, -12.8, -11.4, -10.3], "ωB97M-V_limited_at_300_°C_by": "a saddle", "ωB97M-V_tunnelling_factor_at_the_highest_saddle": [1.0, 1.0, 1.0, 1.0]}, "run_times": ["search over shapes, conformers and spins, with the learned potential OrbMol-v2, 4 runs (4 to 7 atoms): 11 to 24 s each on 4 vCPUs (AMD EPYC, Intel Xeon).", "ωB97X-D3(BJ) relaxations and vibrations, and single points in four functionals, in PySCF, 2 runs (7 atoms): 278 to 458 s each on 8 vCPUs (AMD EPYC).", "ωB97X-D3(BJ) relaxations and vibrations, and single points in four functionals, in PySCF, 2 runs (4 atoms): 60 to 66 s each on 4 vCPUs (AMD EPYC).", "search for a reaction's path, with the learned potential OrbMol-v2, 2 runs (11 atoms): 234 to 467 s each on 16 vCPUs (AMD EPYC).", "ωB97X-D3(BJ) saddle search and vibrations, and single points in four functionals, in PySCF, 2 runs (11 atoms): 2,918 to 4,159 s each on 16 vCPUs (AMD EPYC).", "ωB97X-D3(BJ) relaxation of a complex, its vibrations, and single points in four functionals, in PySCF (11 atoms): 1,417 s on 16 vCPUs (Intel Xeon).", "CCSD(T) in a triple-zeta basis, and MP2 in that and a quadruple-zeta one, in PySCF, 2 runs (11 atoms): 5,330 to 5,924 s each on 32 vCPUs (AMD EPYC).", "CCSD(T) in a triple-zeta basis, and MP2 in that and a quadruple-zeta one, in PySCF, 2 runs (7 atoms): 630 to 880 s each on 16 vCPUs (AMD EPYC).", "CCSD(T) in a triple-zeta basis, and MP2 in that and a quadruple-zeta one, in PySCF, 2 runs (4 atoms): 59 to 63 s each on 4 vCPUs (AMD EPYC)."]}